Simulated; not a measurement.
{"film": "amorphous Ga–Zn oxide (Ga:Zn = 1:5)", "defect": "one added Cl", "series": "Added Cl atoms in amorphous Ga–Zn oxide (Ga:Zn = 1:5), from site to site", "method": "Plane-wave PAW DFT in our DFT code, at the one k-point (¼, ¼, ¼) and at the film's own fixed lattice. r²SCAN found the structures, with the middle of a smooth cutoff at 330 eV in the searches and then at 540 eV. HSE06, DD-PBE0 and HISS are single points at those structures, at 510 eV. DD-PBE0 has 1/ε∞ = 0.288 of exact exchange, by the film's calculated ε∞, and HISS is a double range-separated hybrid. An even number of electrons was relaxed without spin, and then tested for a lower magnetic state in r²SCAN, but not in the hybrids. \"HSE06, relaxed\" is no single point, but has each structure converged again in HSE06. At each charge DFT relaxed starting structures about the site. Where a first round of those gave a form of the wanted sort, with an even number of electrons, a learned potential proposed more. The lowest form of that sort was taken, which needn't be the lowest in the cell. Where hops were searched, it then settled, step by step, into any lower minimum that it reaches with its charge kept, either over less than 0.2 eV or, if that minimum is no hop away, by a way no higher than its lowest hop. The film wasn't annealed about it. Only the ion Cl⁻ was searched, between the film's atoms or in the place of an O that it pushes out. The first starts lay within about 3.5 Å of the chosen O, and were followed wherever they relaxed to. A hop moves the defect by over 1.5 Å, or changes which anions are bonded to each other. It keeps its charge all the way, and in r²SCAN has a barrier back of at least 0.15 eV. Ways on which the charge leaves for a band weren't aimed at, and don't count. A move of under 2.5 Å counts only if the ion both loses a metal and gains one. Changing places with an O was hardly searched. A hop may only cross the void that it's in, and leaving that can take several times as much, so the lowest doesn't show how mobile it is. A hop's barrier is r²SCAN's highest saddle over the start, with no zero-point energy or correction for images. Where it has several, those within 0.1 eV of that one were tested too, and some lower ones, as where its prefactor is large. Its rate adds the waiting time over any of them that lengthens the wait by a quarter or more in some method. An untested one may still be the slowest. A rate is along that one way, and counts no time in any minimum but the start. A hop's end may fall further. A single hop may be undone, so these aren't the activation energies of diffusion. Climbing-image nudged elastic bands (NEBs) ran towards the likeliest neighbouring minima. A saddle was sought at each hump, and any that converged was relaxed down both sides, until saddles, or NEBs with no hump, joined the two ends, or a few rounds had run. The lowest hops found are given, with each sort of end in turn. Rates are from harmonic transition-state theory with quantum modes and no thermal expansion, times Skodje and Truhlar's tunnelling factor for a parabolic barrier. A prefactor is one saddle's rate divided by exp(−barrier/kT), so it includes the zero-point energy, which the barrier leaves out. Every method's rate has r²SCAN's prefactor, in which any other mode within 15 cm⁻¹ of zero counts as 15. The modes are the whole cell's, at the lower cutoff. Structures and charges are r²SCAN's. A way that was still unjoined after a few rounds of NEBs was dropped, unless those put it under every joined hop, in which case more were run. In, Ga and Zn count as bonded to O, F or N within 2.65, 2.35 and 2.5 Å, and to Cl within 0.35 more. Two anions are bonded within 2.1 Å, or 2.3 with Cl. A metal's count of O leaves out an added O₂. Its bond to O is broken or made if it passes that length by 0.15 Å on both sides.", "film's_making": "The film is modelled by 7 cubic, periodic and stoichiometric cells of 150 atoms, with no surface and no hydrogen of their own. A learned potential cooled each from a melt, at 30 K/ps from 1,900 to 700 K, at no pressure. Most compositions were cooled more slowly, but those like this one then tend to crystallise. 1 more of this film's cells was dropped for beginning to crystallise. r²SCAN relaxed the cells to zero pressure, though a cube keeps a shear stress of about 1 GPa, and aged them: it put a vacancy (neutral, and +2) or a proton at each O, or a hydride beside each metal atom, relaxed, undid that and relaxed again, and kept any form that was over 0.04 eV lower with no O–O or metal–metal bond. A wider search can still find lower ones. A sputtered or ALD film isn't made so, and its structure may differ.", "known_errors": "At 14 sites of seven such defects in two compositions, r²SCAN's search was repeated with about twice the starts and paths. Two, of F and Cl in an O's place, found lower starts and hadn't ended. Of the others' 14 lowest barriers, eight stayed within 0.05 eV, and six fell, by 3 to 23%, so a lower hop is often missed. Converged again in cells four times as large, in r²SCAN at the lower cutoff, 13 barriers moved by 0.06 eV (root mean square; 4% of their mean), and one of them by about 20%. Another, which moves 26 atoms, didn't converge there. At the same structures, 94 r²SCAN barriers, none of them O₂'s, differed in VASP by 0.05 eV (root mean square; 4% of their mean), and the oxide ion's by 9%. Against the RPA at the same structures, 131 barriers of F, Cl, N₂ and the oxide ion differed by 8% in r²SCAN, 4% in HSE06, 5% in DD-PBE0 and 14% in HISS (root mean squares, over their mean of 1.3 eV). These defects' prefactors weren't tested, and nor was the harmonic approximation.", "lab_check": "We know of no measured barrier or rate that is surely this defect's, so these values are unchecked.", "cell": {"atoms": "Ga12 Zn60 O78", "side_Å": 12.29, "film's_density_g/cm³": 5.27}, "site": "cell 7, site 147, an O that was chosen at random, apart from its cell's others", "charges": [{"charge": "−1", "start": {"it_is": "a chloride ion", "its_anions": [{"atom": "Cl", "its_metals_(and_how_many_O_each_has)": "Zn at 2.33 Å (3 O), Zn at 2.54 Å (4 O), Zn at 2.66 Å (4 O), Zn at 2.82 Å (4 O)", "Bader_charge_e": -0.68}]}, "search": "42 relaxations at neighbouring places, 58 NEBs and 54 saddles, some of which may be the same", "hops": [{"hop": "Cl moves to another place", "its_move_Å": 2.19, "its_metals": {"kept": "Zn3", "lost": "Zn", "gained": "Zn"}, "saddles_on_the_way": 4, "film's_change": {"furthest_move": "Cl by 2.19 Å", "move_over_0.5_Å": "1 Cl, 16 O, 16 Zn and 1 Ga", "bonds_broken": "1 Ga–O and 17 Zn–O", "bonds_made": "1 Ga–O and 12 Zn–O"}, "saddle": {"its_unstable_mode_moves_most": "Cl", "its_anions": [{"atom": "Cl", "its_metals_(and_how_many_O_each_has)": "Zn at 2.27 Å (3 O), Zn at 2.28 Å (3 O), Zn at 2.36 Å (3 O)", "Bader_charge_e": -0.64}], "atoms_within_3.5_Å_of_the_moving_Cl_xyz": "Cl 0.00 0.00 0.00; Zn 0.41 -1.87 -1.21; Zn 0.57 1.84 1.22; Zn -0.78 1.51 -1.64; O 0.59 -0.71 2.66; O -0.29 -2.85 0.27; O -0.40 2.84 -0.13; O -2.86 0.81 -0.05; O 0.79 1.09 -2.69; Zn -0.60 -2.15 2.16; Zn -2.42 0.76 1.83; O 2.16 -1.45 -1.88; Zn 2.49 0.50 -2.00; O -0.84 1.70 2.64; O -0.72 -1.70 -2.77; Zn -3.16 -0.96 -0.64", "imaginary_wavenumber_cm⁻¹": 73}, "end": {"it_is": "a chloride ion", "its_anions": [{"atom": "Cl", "its_metals_(and_how_many_O_each_has)": "Zn at 2.32 Å (3 O), Zn at 2.37 Å (3 O), Zn at 2.49 Å (3 O), Zn at 2.71 Å (4 O)", "Bader_charge_e": -0.66}]}, "end_over_the_start_eV": {"r²SCAN": 0.44, "HSE06": 0.37, "DD-PBE0": 0.32, "HISS": 0.12, "HSE06, relaxed": 0.37}, "barrier_eV": {"r²SCAN": 0.96, "HSE06": 0.85, "DD-PBE0": 0.79, "HISS": 0.61, "HSE06, relaxed": 0.85}, "barrier's_range_across_methods": {"eV": 0.36, "percent_of_their_mean": 44}, "zero-point_change_eV": 0.12, "rates": {"100 °C": {"prefactor_THz": 0.061, "log10_of_the_rate_per_second": {"r²SCAN": -2.2, "HSE06": -0.7, "DD-PBE0": 0.1, "HISS": 2.6, "HSE06, relaxed": -0.7}, "range_in_decades": 4.8}, "250 °C": {"prefactor_THz": 0.11, "log10_of_the_rate_per_second": {"r²SCAN": 1.8, "HSE06": 2.9, "DD-PBE0": 3.4, "HISS": 5.2, "HSE06, relaxed": 2.8}, "range_in_decades": 3.4}, "400 °C": {"prefactor_THz": 0.14, "log10_of_the_rate_per_second": {"r²SCAN": 3.9, "HSE06": 4.8, "DD-PBE0": 5.2, "HISS": 6.6, "HSE06, relaxed": 4.8}, "range_in_decades": 2.7}}, "notes": ["Much of the cell rearranges on the way, so its barrier and prefactor may depend strongly on the cell's size."]}, {"hop": "Cl moves to another place", "its_move_Å": 2.19, "its_metals": {"kept": "Zn", "lost": "Zn3", "gained": "Zn3"}, "saddles_on_the_way": 6, "film's_change": {"furthest_move": "Cl by 2.19 Å", "move_over_0.5_Å": "1 Cl, 18 Zn, 16 O and 2 Ga", "bonds_broken": "2 Ga–O and 15 Zn–O", "bonds_made": "1 Ga–O and 19 Zn–O"}, "saddle": {"its_unstable_mode_moves_most": "Cl", "its_anions": [{"atom": "Cl", "its_metals_(and_how_many_O_each_has)": "Zn at 2.18 Å (3 O), Zn at 2.42 Å (4 O), Zn at 2.43 Å (3 O), Zn at 2.79 Å (4 O)", "Bader_charge_e": -0.65}], "atoms_within_3.5_Å_of_the_moving_Cl_xyz": "Cl 0.00 0.00 0.00; Zn -1.90 1.08 0.09; Zn 2.20 -0.88 -0.48; Zn -0.06 0.63 2.34; O 1.69 0.31 -2.11; Zn 0.13 -2.48 1.27; O -1.69 -1.93 1.24; O 1.91 -1.76 1.23; O -1.25 2.04 1.79; Zn 1.54 2.09 -1.57; O 1.36 3.03 0.30; Zn 0.38 -0.48 -3.28; Zn 2.61 1.78 1.25; O 1.78 1.00 2.83", "imaginary_wavenumber_cm⁻¹": 28}, "end": {"it_is": "a chloride ion", "its_anions": [{"atom": "Cl", "its_metals_(and_how_many_O_each_has)": "Zn at 2.35 Å (3 O), Zn at 2.48 Å (3 O), Zn at 2.71 Å (4 O), Zn at 2.85 Å (4 O)", "Bader_charge_e": -0.67}]}, "end_over_the_start_eV": {"r²SCAN": -0.61, "HSE06": -0.78, "DD-PBE0": -0.81, "HISS": -0.86, "HSE06, relaxed": -0.78}, "barrier_eV": {"r²SCAN": 1.18, "HSE06": 1.11, "DD-PBE0": 1.07, "HISS": 0.94, "HSE06, relaxed": 1.11}, "barrier's_range_across_methods": {"eV": 0.24, "percent_of_their_mean": 22}, "zero-point_change_eV": 0.09, "rates": {"100 °C": {"prefactor_THz": 0.19, "log10_of_the_rate_per_second": {"r²SCAN": -4.6, "HSE06": -3.6, "DD-PBE0": -3.1, "HISS": -1.4, "HSE06, relaxed": -3.7}, "range_in_decades": 3.2}, "250 °C": {"prefactor_THz": 0.31, "log10_of_the_rate_per_second": {"r²SCAN": 0.1, "HSE06": 0.8, "DD-PBE0": 1.2, "HISS": 2.4, "HSE06, relaxed": 0.8}, "range_in_decades": 2.3}, "400 °C": {"prefactor_THz": 0.38, "log10_of_the_rate_per_second": {"r²SCAN": 2.8, "HSE06": 3.3, "DD-PBE0": 3.6, "HISS": 4.5, "HSE06, relaxed": 3.3}, "range_in_decades": 1.8}}, "notes": ["Much of the cell rearranges on the way, so its barrier and prefactor may depend strongly on the cell's size."]}], "barriers_of_the_other_hops_that_were_found,_in_r²SCAN_at_the_lower_cutoff_eV": [1.28, 2.18, 2.79, 3.01, 3.02], "notes": ["While its hops were searched, it settled 0.05 eV under the first search's lowest form, in r²SCAN, and they start from there.", "r²SCAN's search also met a minimum 0.61 eV under the start, with the defect 2.2 Å away and 37 of the atoms moved by over 0.5 Å. That may be a gain of the film's own."]}], "note_on_the_runs": "A run of rough relaxations has up to four, with the time of all and the steps of the longest.", "run_times": ["rough r²SCAN relaxations of a search, in our DFT code, 12 runs (151 atoms): 168 to 1,263 s each on 4 vCPUs (AMD EPYC, AMD EPYC 9755, Intel Xeon).", "rough r²SCAN bands, with their saddles and descents, in our DFT code, 58 runs (151 atoms): 123 to 5,249 s each on 4 vCPUs (AMD EPYC, AMD EPYC 9755, Intel Xeon).", "r²SCAN saddle search and single point, in our DFT code, 2 runs (151 atoms): 256 to 498 s each on 8 vCPUs (AMD EPYC 9755, Intel Xeon).", "single points in HSE06, DD-PBE0, HISS, with the search for lower states, in our DFT code, 4 runs (151 atoms): 40 to 50 s each on one H100.", "HSE06 saddle search and single point, in our DFT code, 2 runs (151 atoms): 22 to 50 s each on one H100.", "r²SCAN relaxation and single point, in our DFT code, 2 runs (151 atoms): 398 to 421 s each on 8 vCPUs (Intel Xeon).", "HSE06 relaxation and single point, in our DFT code, 2 runs (151 atoms): 19 to 49 s each on one H100.", "the whole cell's rough r²SCAN force constants, by finite differences, in our DFT code, 4 runs (151 atoms): 126 to 207 s each on one H100.", "single points in r²SCAN, HSE06, DD-PBE0, HISS, with the search for lower states, in our DFT code, 2 runs (151 atoms): 37 s each on one H100."]}